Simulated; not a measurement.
{"material": "P-6m2 MoP(0001) on P4/nmm NdSF(001)", "family": "metals on semiconductors and insulators", "design": {"substrate": "NdSF", "film": "MoP", "fit": 1}, "method": "One abrupt interface between two stoichiometric slabs in vacuum, at 0 K, with the film strained to the substrate. Indices are on the axes of each space group's standard setting. Each crystal was relaxed beforehand in r²SCAN+rVV10 in VASP. The learned potential PET-MAD ranked its faces and endings, and with D3 chose the arrangement, and but for magnetic metals and some other magnets set the film's thinning and inner displacements and each slab's far face, which DFT holds as they are. r²SCAN+rVV10 in our DFT code (PAW, 480 eV, dipole correction) relaxed up to 6 Å on each side of the interface, and the same atoms of each slab alone, for up to three pairs of endings. The values are those of the pair with the highest work of separation less the cost of its two cuts, which is the potential's less what the bare slabs gain in DFT. Band edges are those of the unstrained bulk crystals in HSE06, plus any spin–orbit shift from r²SCAN in VASP, lined up by the atoms' potentials in each slab's middle, and followed to the interface along any field there.", "check_against_measurements": {"summary": "The barriers were compared with published measurements on 249 pairs, whatever face was measured and with a pair's two barriers related by its measured gap, and were 0.45 eV off for electrons and 0.53 for holes (root mean square), with the largest misses on wide gaps. Their differences between two substrates under one metal beat predicting none, though for electrons only narrowly without the gaps of over 5 eV, but those between two metals on one substrate didn't: they were 0.44 eV off against 0.38, though 70% of those measured at 0.2 eV or more had the right sign. The works were compared with those of 62 pairs, mostly from liquid drops on ceramics or glass and then raised by 28% (the median by which the solid metals' calculated surface energies exceed their liquids' measured surface tensions), and were 0.76 J/m² too high on average, most of all on nitrides, SiC and diamond, and their differences were worse than predicting none (1.04 against 0.54 J/m²). The dipole is unchecked. Where two metals' barriers were calculated to differ by 0.65 eV or more, the measured difference was typically a third of that, so a ranking of metals is the calculation's, and may not hold in real contacts. The 25 electron barriers that were calculated at 0.6 eV or less, with 1.5 eV or more for holes, were 0.5 eV too low on average. About a fifth of the library was added after this comparison: most of its magnets, ordered alloys and semimetals, every crystal of over 24 atoms, and those with Pr, Nd or a noble gas. Eleven electron barriers with those metals, seven of them Cr's, were then 0.77 eV off, or 0.43 without Cr on BN, which was 2.2 eV too low. Three more were stopped unfinished.", "properties": {"electron barrier": {"bar": "missed, with an error in a change of substrate of 0.63 eV, against a bar of 0.40 and 1.31 for predicting no change", "least_change_taken_as_resolved": "0.65 eV"}, "hole barrier": {"bar": "missed, with an error in a change of substrate of 0.80 eV, against a bar of 0.40 and 1.71 for predicting no change", "least_change_taken_as_resolved": "0.8 eV"}}, "failed": {"a barrier's change between two metals on one substrate": "an error of 0.44 eV, against a bar of 0.40 and 0.38 for predicting no change", "work of separation": "an error in a change of 1.04 J/m², against a bar of 0.45 and 0.54 for predicting no change"}}, "known_limit": "Against measurements of liquid metals on crystals with a gap, this method's works of separation did worse than predicting no change. They are those of ideal, clean faces, and can be many times the measured ones, above all on diamond, SiC and nitrides.", "warnings": ["The 4f electrons of Nd are held in the core, as for a trivalent atom, by pslibrary's PAW files with an added f projector that was set by agreement with VASP.", "In real NdSF, 4f levels can lie inside this gap, which may then be narrower, and neither code has them.", "Nothing tests how far the two crystals would react in time, or whether this interface could be grown. Other faces, endings or oxygen contents can give very different values."], "caution": "Some of these results are doubtful; see the notes after them.", "substrate": {"formula": "NdSF", "space_group": "P4/nmm", "lattice_lengths_A": [3.932, 3.932, 6.899], "face": "(001)", "cells_in_the_ending": 1, "outer_planes_before_relaxing": "S, Nd at 0.9 Å, F₂ at 2.4 Å", "on_the_relaxed_bare_face": "each element's outermost atom lies at a depth of 0.0 Å for S, 0.9 Å for Nd and 2.5 Å for F", "hse06_gap_eV": 2.05, "r2scan_rvv10_gap_without_spin_orbit_coupling_eV": 1.61, "spin_orbit_coupling_included": true, "bare_ionisation_energy_eV": 6.93, "bare_electron_affinity_eV": 4.88}, "film": {"formula": "MoP", "space_group": "P-6m2", "lattice_lengths_A": [3.229, 3.229, 3.18], "face": "(0001)", "cells_in_the_ending": 1, "outer_planes_before_relaxing": "Mo, P at 1.6 Å", "on_the_relaxed_bare_face": "each element's outermost atom lies at a depth of 0.0 Å for Mo and 1.4 Å for P", "note": "The lattice lengths are the unstrained crystal's, and the bare levels the strained film's.", "bare_work_function_eV": 4.2}, "fit": "5 cells of MoP(0001) on 3 of NdSF(001), with [10-10] along [110], in 46.4 Å² and 94 atoms; the film is strained by +3.3% and −0.6% in the plane and −0.7% along its normal", "values": {"electron_barrier_eV": -0.19, "hole_barrier_eV": 2.24, "work_of_separation_J_per_m2": 2.36, "shortest_distance_across_A": 2.39, "interface_dipole_eV": -0.49}, "standard_errors": {"electron_barrier_eV": 0.2, "hole_barrier_eV": 0.2, "interface_dipole_eV": 0.2}, "definitions": {"electron_barrier_eV": "The substrate's conduction edge less the Fermi level.", "hole_barrier_eV": "The Fermi level less the substrate's valence edge.", "work_of_separation_J_per_m2": "The energy to part the interface into two relaxed slabs, with the film still strained.", "shortest_distance_across_A": "The shortest distance between an atom of the substrate and one of the film.", "interface_dipole_eV": "How far joining raises the film's levels against the substrate's, from where a common vacuum level puts them.", "standard_errors": "Rough allowances for tied endings, a field in a slab, charge in r²SCAN's bands or a semimetal's gap on the k-mesh. They aren't statistical, and leave out the method's own error."}, "search": ["the learned potential PET-MAD, with D3's dispersion, relaxed 32 placings of 2 pairs of endings, and has a work of separation of 2.62 J/m² for this one", "NdSF ends, before relaxing and in one cell of its face, in S, Nd at 0.9 Å, F₂ at 2.4 Å", "MoP ends, before relaxing and in one cell of its face, in Mo, P at 1.6 Å", "the potential has no spin, and was given La in place of Nd"], "other_endings": [], "bonding": "shortest distance across 2.39 Å (Mo–S, the film's atom first); contacts within 1.17 times their covalent radii and 0.7 Å of both atoms' shortest: Mo–S 17.2 per nm² at 2.39–2.67 Å", "structure": {"cell_A": [[3.932, 3.932, 0.0], [-7.864, 3.932, 0.0], [0.0, 0.0, 46.08]], "symbols": "S Nd F F Nd S S Nd F F Nd S S Nd F F Nd S S Nd F F Nd S S Nd F F Nd S S Nd F F Nd S S Nd F F Nd S S Nd F F Nd S S Nd F F Nd S P Mo P Mo P Mo P Mo P Mo P Mo P Mo P Mo P Mo P Mo P Mo P Mo P Mo P Mo P Mo P Mo P Mo P Mo P Mo P Mo", "substrate_atoms": 54, "positions_from_the_learned_potential_A": [[-1.96, 3.93, 6.99], [-3.93, 5.89, 7.94], [-3.93, 3.93, 9.6], [-1.96, 5.89, 9.6], [-1.97, 3.93, 11.24], [-3.93, 5.9, 12.14], [-1.97, 3.93, 14.19], [-3.93, 5.9, 15.04], [-3.93, 3.93, 16.61], [-1.97, 5.9, 16.61], [-1.97, 3.93, 18.18], [-3.93, 5.9, 19.04], [-1.97, 3.93, 21.09], [-3.93, 5.9, 21.93], [-3.94, 3.89, 23.64], [-1.99, 5.87, 23.63], [-2.0, 3.9, 25.24], [-3.93, 5.92, 26.24], [-5.89, 3.93, 6.99], [0.01, 1.96, 7.94], [-3.93, 7.86, 9.6], [-5.89, 5.89, 9.6], [-5.9, 3.93, 11.24], [0.0, 1.97, 12.14], [-5.9, 3.93, 14.19], [0.0, 1.97, 15.04], [0.0, 0.0, 16.61], [-5.9, 5.9, 16.61], [-5.9, 3.93, 18.18], [0.0, 1.97, 19.04], [-5.9, 3.93, 21.09], [0.01, 1.97, 21.93], [0.01, 0.05, 23.66], [1.99, 1.99, 23.65], [-5.88, 3.93, 25.19], [0.23, 2.06, 26.43], [1.97, 3.93, 6.99], [0.01, 5.89, 7.94], [0.01, 3.93, 9.6], [-1.96, 1.96, 9.6], [1.97, 3.93, 11.24], [-3.93, 1.97, 12.14], [1.97, 3.93, 14.19], [-3.93, 1.97, 15.04], [0.0, 3.93, 16.61], [-1.97, 1.97, 16.61], [1.97, 3.93, 18.18], [-3.93, 1.97, 19.04], [1.97, 3.93, 21.09], [-0.01, 5.88, 21.93], [0.0, 3.92, 23.67], [-1.96, 1.96, 23.68], [1.99, 3.97, 25.24], [-0.23, 5.79, 26.36], [-4.19, 6.83, 39.09], [-5.52, 5.51, 37.53], [-4.2, 6.83, 35.95], [-5.52, 5.51, 34.37], [-4.19, 6.82, 32.78], [-5.51, 5.51, 31.21], [-4.16, 6.81, 29.54], [-5.62, 5.58, 28.08], [-2.62, 1.32, 39.09], [-0.01, 3.93, 37.53], [-2.63, 1.32, 35.95], [-0.01, 3.93, 34.37], [-2.62, 1.33, 32.79], [-0.02, 3.95, 31.23], [-2.62, 1.32, 29.61], [-0.03, 3.95, 28.1], [0.53, 2.11, 39.09], [-0.8, 0.79, 37.53], [0.52, 2.11, 35.95], [-0.8, 0.79, 34.37], [0.52, 2.11, 32.79], [-0.8, 0.77, 31.25], [0.5, 2.13, 29.68], [-0.79, 0.82, 28.2], [-4.98, 3.68, 39.09], [-2.37, 6.29, 37.53], [-4.98, 3.68, 35.95], [-2.37, 6.29, 34.37], [-4.99, 3.68, 32.78], [-2.37, 6.29, 31.2], [-5.02, 3.73, 29.54], [-2.25, 6.16, 28.06], [-1.83, 4.47, 39.09], [-3.16, 3.15, 37.53], [-1.84, 4.47, 35.95], [-3.16, 3.15, 34.37], [-1.85, 4.47, 32.79], [-3.17, 3.16, 31.23], [-1.84, 4.44, 29.6], [-3.24, 3.07, 28.18]], "relaxed_positions_A": [[-1.96, 3.93, 6.99], [-3.93, 5.89, 7.94], [-3.93, 3.93, 9.6], [-1.96, 5.89, 9.6], [-1.97, 3.93, 11.24], [-3.93, 5.9, 12.14], [-1.97, 3.93, 14.19], [-3.93, 5.9, 15.04], [-3.93, 3.93, 16.61], [-1.97, 5.9, 16.61], [-1.97, 3.93, 18.18], [-3.93, 5.9, 19.04], [-1.97, 3.93, 21.09], [-3.93, 5.9, 21.91], [-3.95, 3.86, 23.52], [-2.01, 5.87, 23.54], [-2.02, 3.91, 25.09], [-3.93, 5.89, 25.99], [-5.89, 3.93, 6.99], [0.01, 1.96, 7.94], [-3.93, 7.86, 9.6], [-5.89, 5.89, 9.6], [-5.9, 3.93, 11.24], [0.0, 1.97, 12.14], [-5.9, 3.93, 14.19], [0.0, 1.97, 15.04], [0.0, 0.0, 16.61], [-5.9, 5.9, 16.61], [-5.9, 3.93, 18.18], [0.0, 1.97, 19.04], [-5.9, 3.93, 21.09], [0.01, 1.98, 21.91], [0.02, 0.08, 23.53], [2.01, 1.99, 23.55], [-5.89, 3.94, 25.03], [0.23, 2.06, 26.18], [1.97, 3.93, 6.99], [0.01, 5.89, 7.94], [0.01, 3.93, 9.6], [-1.96, 1.96, 9.6], [1.97, 3.93, 11.24], [-3.93, 1.97, 12.14], [1.97, 3.93, 14.19], [-3.93, 1.97, 15.04], [0.0, 3.93, 16.61], [-1.97, 1.97, 16.61], [1.97, 3.93, 18.18], [-3.93, 1.97, 19.04], [1.97, 3.93, 21.09], [-0.01, 5.88, 21.91], [0.0, 3.93, 23.58], [-1.97, 1.96, 23.61], [2.02, 3.95, 25.1], [-0.24, 5.79, 26.15], [-4.2, 6.83, 38.89], [-5.52, 5.5, 37.33], [-4.2, 6.83, 35.74], [-5.52, 5.51, 34.16], [-4.18, 6.83, 32.59], [-5.51, 5.51, 31.01], [-4.16, 6.83, 29.36], [-5.63, 5.57, 27.89], [-2.62, 1.32, 38.89], [-0.02, 3.93, 37.33], [-2.63, 1.32, 35.74], [-0.02, 3.93, 34.16], [-2.62, 1.34, 32.59], [-0.02, 3.95, 31.03], [-2.62, 1.32, 29.42], [-0.03, 3.95, 27.88], [0.52, 2.11, 38.89], [-0.8, 0.79, 37.33], [0.51, 2.11, 35.74], [-0.8, 0.79, 34.16], [0.52, 2.11, 32.6], [-0.8, 0.77, 31.04], [0.5, 2.13, 29.5], [-0.78, 0.85, 27.98], [-4.98, 3.68, 38.89], [-2.38, 6.29, 37.33], [-4.99, 3.68, 35.74], [-2.38, 6.29, 34.16], [-4.99, 3.69, 32.6], [-2.37, 6.29, 30.99], [-5.02, 3.73, 29.38], [-2.24, 6.17, 27.86], [-1.84, 4.47, 38.89], [-3.16, 3.15, 37.33], [-1.84, 4.47, 35.74], [-3.16, 3.15, 34.16], [-1.84, 4.48, 32.6], [-3.19, 3.16, 31.03], [-1.83, 4.44, 29.42], [-3.24, 3.08, 27.98]], "largest_force_eV_per_A": 0.033}, "notes_on_the_results": {"warnings": ["The Fermi level has reached r²SCAN's own conduction band, whose carriers hold it back, so the barriers are less sure. The edges are read just behind the relaxed atoms.", "A negative barrier's size isn't reliable, since the edges were corrected after the charge had settled, and the k-mesh misses the band's extremum. It means that there is little or no barrier, and that the other is about the gap."]}, "run_times": ["structure search with the learned potential PET-MAD and D3 (94 atoms): 114 s on 16 vCPUs (Intel Xeon).", "r²SCAN+rVV10 potentials and edges of a bulk crystal in our DFT code (6 atoms): 4 s on 16 vCPUs (AMD EPYC).", "HSE06 band edges of a bulk crystal in our DFT code (6 atoms): 16 s on 16 vCPUs (AMD EPYC).", "r²SCAN+rVV10 relaxation of a slab in our DFT code, 3 runs (40 to 94 atoms): 50 to 407 s each on 16 vCPUs (AMD EPYC, Intel Xeon).", "r²SCAN+rVV10 single point of a slab in our DFT code, 3 runs (40 to 94 atoms): 55 to 323 s each on 16 vCPUs (AMD EPYC, Intel Xeon)."]}